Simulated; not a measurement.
{"material": "P-4m2 InGaSb₂(001) [zincblende (100)] on P4mm PbTiO₃(100)", "family": "junctions of semiconductors and insulators", "design": {"substrate": "PbTiO3", "film": "InGaSb2", "fit": 1}, "method": "One abrupt interface between two stoichiometric slabs in vacuum, at 0 K, with the film strained to the substrate. Indices are on the axes of each space group's standard setting. Each crystal was relaxed beforehand in r²SCAN+rVV10 in VASP. The learned potential PET-MAD ranked its faces and endings, and with D3 chose the arrangement, and but for magnetic metals and some other magnets set the film's thinning and inner displacements and each slab's far face, which DFT holds as they are. r²SCAN+rVV10 in our DFT code (PAW, 480 eV, dipole correction) relaxed up to 6 Å on each side of the interface, and the same atoms of each slab alone, for up to three pairs of endings. The values are those of the pair with the highest work of separation less the cost of its two cuts, which is the potential's less what the bare slabs gain in DFT. Band edges are those of the unstrained bulk crystals in HSE06, plus any spin–orbit shift from r²SCAN in VASP, lined up by the atoms' potentials in each slab's middle, and followed to the interface along any field there.", "check_against_measurements": {"summary": "The valence offsets were compared with published measurements on 103 pairs, whatever face was measured, and the conduction offsets on 40, many of them derived from measured gaps. They were 0.91 and 0.93 eV off (root mean square). Half of the valence offsets were within 0.38 eV, but 19 missed by over 1 eV, and the worst by 3.9 eV. Sorted afterwards, those with a face that is said to be made neutral by a partly filled plane, or with a warning of a field, did no better than predicting no change, and those with a gap of over 6 eV were about 1.2 eV off. The work and the dipole are unchecked. About a fifth of the library was added after this comparison: most of its magnets, ordered alloys and semimetals, every crystal of over 24 atoms, and those with Pr, Nd or a noble gas.", "properties": {"valence offset": {"bar": "missed, with a mean error in a change of 0.92 eV, against a bar of 0.35 and 1.76 for predicting no change", "least_change_taken_as_resolved": "0.95 eV"}, "conduction offset": {"bar": "missed, with a mean error in a change of 0.70 eV, against a bar of 0.35 and 1.42 for predicting no change", "least_change_taken_as_resolved": "0.95 eV"}}}, "warnings": ["Under this face, InGaSb₂'s ordered cell has planes with unlike shares of In and Ga, where a random alloy's are alike. So its bare levels and the values belong to this ordering and ending, and needn't be the alloy's.", "InGaSb₂ is a small ordered cell, which stands for a crystal whose mixed atoms are usually disordered. Its gap and band edges may differ from a random one's by a few tenths of an eV.", "Nothing tests how far the two crystals would react in time, or whether this interface could be grown. Other faces, endings or oxygen contents can give very different values."], "caution": "Some of these results are doubtful; see the notes after them.", "substrate": {"formula": "PbTiO3", "space_group": "P4mm", "lattice_lengths_A": [3.895, 3.895, 4.133], "face": "(100)", "cells_in_the_ending": 1, "outer_planes_before_relaxing": "TiO₂, PbO at 1.9 Å", "on_the_relaxed_bare_face": "each element's outermost atom lies at a depth of 0.0 Å for O, 0.2 Å for Ti and 1.8 Å for Pb", "hse06_gap_eV": 2.86, "r2scan_rvv10_gap_without_spin_orbit_coupling_eV": 2.0, "spin_orbit_coupling_included": true, "bare_ionisation_energy_eV": 6.14, "bare_electron_affinity_eV": 3.28}, "film": {"formula": "InGaSb2", "space_group": "P-4m2", "lattice_lengths_A": [4.445, 4.445, 6.388], "face": "(001)", "cells_in_the_ending": 2, "outer_planes_before_relaxing": "Ga, Sb₂ at 1.5 Å", "on_the_relaxed_bare_face": "each element's outermost atom lies at a depth of 0.0 Å for Ga, 0.0 Å for Sb and 1.8 Å for In", "note": "The lattice lengths are the unstrained crystal's, and the bare levels the strained film's.", "hse06_gap_eV": 0.11, "r2scan_rvv10_gap_without_spin_orbit_coupling_eV": 0.06, "spin_orbit_coupling_included": true, "bare_ionisation_energy_eV": 4.43, "bare_electron_affinity_eV": 4.31}, "fit": "4 cells of InGaSb₂(001) on 5 of PbTiO₃(100), with [010] along [02-1], in 80.5 Å² and 189 atoms; the film is strained by +4.0% and −2.0% in the plane and −0.9% along its normal", "values": {"valence_offset_eV": 2.68, "conduction_offset_eV": -0.07, "work_of_separation_J_per_m2": 0.7, "shortest_distance_across_A": 1.94, "interface_dipole_eV": 0.96, "alignment": "between types I and II, as the two conduction edges are nearly level"}, "standard_errors": {"valence_offset_eV": 0.2, "conduction_offset_eV": 0.2, "interface_dipole_eV": 0.2}, "definitions": {"valence_offset_eV": "The film's valence edge less the substrate's.", "conduction_offset_eV": "The film's conduction edge less the substrate's.", "work_of_separation_J_per_m2": "The energy to part the interface into two relaxed slabs, with the film still strained.", "shortest_distance_across_A": "The shortest distance between an atom of the substrate and one of the film.", "interface_dipole_eV": "How far joining raises the film's levels against the substrate's, from where a common vacuum level puts them.", "standard_errors": "Rough allowances for tied endings, a field in a slab, charge in r²SCAN's bands or a semimetal's gap on the k-mesh. They aren't statistical, and leave out the method's own error."}, "search": ["the learned potential PET-MAD, with D3's dispersion, relaxed 32 placings of 4 pairs of endings, and has a work of separation of 0.69 J/m² for this one", "PbTiO₃ ends, before relaxing and in one cell of its face, in TiO₂, PbO at 1.9 Å", "InGaSb₂(001) is made neutral by a partly filled outer plane, and ends, before relaxing and in 2 cells of its face, in Ga, Sb₂ at 1.5 Å", "InGaSb₂'s indices are on its ordered cell's axes, and its (001) is the (100) face of its parent zincblende"], "other_endings": ["in the same DFT with InGaSb₂ ending in In, Sb₂ at 1.7 Å, which ranks 0.08 J/m² behind: valence offset +2.69 eV, conduction offset −0.06 eV, dipole +0.77 eV and work of separation 0.67 J/m², with a bare ionisation energy of 4.22 eV for InGaSb₂ and In–O nearest across (its joined cell's furthest atom, of In, moved 0.93 Å; less sure, for charge in r²SCAN's own bands and a rearranged bare slab)", "in the same DFT with PbTiO₃ ending in PbO, TiO₂ at 1.9 Å, which ranks 0.22 J/m² behind: valence offset +1.87 eV, conduction offset −0.87 eV, dipole +1.17 eV and work of separation 0.49 J/m², with a bare ionisation energy of 5.13 eV for PbTiO₃ and Ga–O nearest across (its joined cell's furthest atom, of Ga, moved 1.56 Å; less sure, for a rearranged joined cell and a rearranged bare slab)"], "bonding": "shortest distance across 1.94 Å (Ga–O, the film's atom first); contacts within 1.17 times their covalent radii and 0.7 Å of both atoms' shortest: Ga–O 3.7 per nm² at 1.94–2.04 Å, Sb–Ti 3.7 per nm² at 2.88–3.13 Å", "structure": {"cell_A": [[-7.791, 4.133, 0.0], [-3.895, -8.266, 0.0], [0.0, 0.0, 56.0]], "symbols": "Pb O Ti O O Pb O Ti O O Pb O Ti O O Pb O Ti O O Pb O Ti O O Pb O Ti O O Pb O Ti O O Pb O Ti O O Pb O Ti O O Pb O Ti O O Pb O Ti O O Pb O Ti O O Pb O Ti O O Pb O Ti O O Pb O Ti O O Pb O Ti O O Pb O Ti O O Pb O Ti O O Pb O Ti O O Pb O Ti O O Pb O Ti O O Pb O Ti O O Pb O Ti O O Pb O Ti O O Pb O Ti O O Ga Sb Sb In In Sb Sb Ga Ga Sb Sb In In Sb Sb Ga Ga Sb Sb In In Sb Sb Ga Ga Sb Sb In In Sb Sb Ga Ga Sb Sb In In Sb Sb Ga Ga Sb Sb In In Sb Sb Ga Ga Sb Sb In In Sb Sb Ga Ga Sb Sb In In Sb Sb Ga", "substrate_atoms": 125, "positions_from_the_learned_potential_A": [[-7.78, -4.31, 6.65], [-5.85, -1.55, 6.64], [-5.84, -1.92, 8.49], [-5.85, -3.69, 8.5], [-7.79, -1.55, 8.52], [-7.78, -4.15, 10.51], [-5.85, -1.57, 10.49], [-5.84, -1.9, 12.42], [-5.84, -3.69, 12.42], [-7.79, -1.59, 12.42], [-7.79, -4.12, 14.37], [-5.84, -1.59, 14.37], [-5.84, -1.9, 16.32], [-5.84, -3.69, 16.32], [-7.79, -1.59, 16.32], [-7.79, -4.12, 18.27], [-5.84, -1.59, 18.27], [-5.89, -1.92, 20.17], [-5.87, -3.7, 20.19], [-7.8, -1.62, 20.14], [-7.71, -4.06, 22.15], [-5.99, -1.71, 22.13], [-6.0, -1.66, 23.95], [-6.1, -3.43, 24.41], [-7.87, -1.42, 24.16], [-7.78, -0.17, 6.65], [-5.85, 2.58, 6.64], [-5.84, 2.21, 8.49], [-5.85, 0.44, 8.5], [-7.79, 2.58, 8.52], [-7.78, -0.01, 10.51], [-5.85, 2.56, 10.49], [-5.84, 2.23, 12.42], [-5.84, 0.44, 12.42], [-7.79, 2.54, 12.42], [-7.79, 0.02, 14.37], [-5.84, 2.54, 14.37], [-5.84, 2.23, 16.32], [-5.84, 0.44, 16.32], [-7.79, 2.54, 16.32], [-7.79, 0.02, 18.27], [-5.84, 2.54, 18.27], [-5.83, 2.22, 20.17], [-5.81, 0.44, 20.21], [-7.77, 2.56, 20.21], [-8.01, 0.23, 22.37], [-5.79, 2.49, 22.18], [-5.73, 2.19, 24.0], [-5.73, 0.41, 23.9], [-7.55, 2.4, 24.51], [-3.89, -4.31, 6.65], [-1.95, -1.55, 6.64], [-1.94, -1.92, 8.49], [-1.95, -3.69, 8.5], [-3.9, -1.55, 8.52], [-3.89, -4.15, 10.51], [-1.95, -1.57, 10.49], [-1.95, -1.9, 12.42], [-1.95, -3.69, 12.42], [-3.9, -1.59, 12.42], [-3.9, -4.12, 14.37], [-1.95, -1.59, 14.37], [-1.95, -1.9, 16.32], [-1.95, -3.69, 16.32], [-3.9, -1.59, 16.32], [-3.9, -4.12, 18.27], [-1.95, -1.59, 18.27], [-1.95, -1.9, 20.2], [-1.95, -3.67, 20.22], [-3.9, -1.58, 20.26], [-3.87, -4.1, 22.31], [-1.84, -1.57, 22.15], [-2.24, -1.77, 24.06], [-2.0, -3.54, 24.02], [-4.01, -1.64, 23.91], [-3.89, -0.17, 6.65], [-5.85, -5.68, 6.64], [-5.84, -6.05, 8.49], [-1.95, 0.44, 8.5], [-7.79, -5.69, 8.52], [-3.89, -0.01, 10.51], [-5.85, -5.71, 10.49], [-5.84, -6.04, 12.42], [-1.95, 0.44, 12.42], [-7.79, -5.72, 12.42], [-3.9, 0.02, 14.37], [-5.84, -5.72, 14.37], [-5.84, -6.04, 16.32], [-1.95, 0.44, 16.32], [-7.79, -5.72, 16.32], [-3.9, 0.02, 18.27], [-5.84, -5.72, 18.27], [-5.82, -6.0, 20.2], [-1.93, 0.48, 20.23], [-7.79, -5.72, 20.22], [-3.92, 0.09, 22.02], [-5.92, -5.73, 22.24], [-5.72, -6.22, 24.09], [-1.89, 0.32, 24.07], [-7.7, -5.68, 24.45], [-7.78, 3.96, 6.65], [-9.74, -1.55, 6.64], [-9.73, -1.92, 8.49], [-9.74, -3.69, 8.5], [-3.9, -5.69, 8.52], [-7.78, 4.12, 10.51], [-9.74, -1.57, 10.49], [-9.74, -1.9, 12.42], [-9.74, -3.69, 12.42], [-3.9, -5.72, 12.42], [-3.9, -8.25, 14.37], [-9.74, -1.59, 14.37], [-9.74, -1.9, 16.32], [-9.74, -3.69, 16.32], [-3.9, -5.72, 16.32], [-3.9, -8.25, 18.27], [-9.74, -1.59, 18.27], [-9.71, -1.88, 20.21], [-9.74, -3.67, 20.27], [-3.91, -5.72, 20.27], [-11.65, -4.08, 22.11], [-9.69, -1.51, 22.14], [-9.73, -2.01, 24.03], [-9.65, -3.73, 23.85], [-3.84, -5.84, 23.97], [-10.61, -2.46, 49.35], [-3.69, 1.87, 49.36], [-7.81, 3.55, 49.36], [-7.7, -1.43, 47.54], [-5.75, 2.7, 47.57], [-8.68, -3.5, 45.88], [-6.72, 0.64, 45.88], [-10.62, -2.46, 44.39], [-8.67, 1.67, 44.39], [-3.81, 1.67, 42.94], [-7.7, 3.74, 42.94], [-7.7, -1.43, 41.21], [-5.75, 2.7, 41.21], [-8.67, -3.5, 39.56], [-6.73, 0.64, 39.56], [-10.62, -2.46, 38.06], [-8.67, 1.67, 38.06], [-3.81, 1.67, 36.61], [-7.7, 3.74, 36.61], [-7.7, -1.43, 34.88], [-5.75, 2.7, 34.88], [-8.67, -3.5, 33.22], [-6.73, 0.64, 33.22], [-10.62, -2.46, 31.72], [-8.67, 1.67, 31.72], [-3.86, 1.71, 30.32], [-7.72, 3.75, 30.31], [-7.66, -1.39, 28.62], [-5.76, 2.8, 28.51], [-9.14, -3.1, 26.92], [-6.0, 0.31, 27.08], [-8.01, 1.67, 26.22], [-4.77, -0.39, 49.35], [-9.53, -0.19, 49.36], [-5.86, -2.65, 49.36], [-1.86, 0.64, 47.54], [-3.81, -3.49, 47.57], [-2.83, -1.43, 45.88], [-4.77, -5.55, 45.88], [-4.78, -0.4, 44.39], [-6.73, -4.53, 44.39], [-9.65, -0.39, 42.94], [-5.75, -2.46, 42.94], [-1.86, 0.64, 41.21], [-3.81, -3.5, 41.21], [-2.83, -1.43, 39.56], [-4.78, -5.56, 39.56], [-4.78, -0.4, 38.06], [-6.73, -4.53, 38.06], [-9.65, -0.39, 36.61], [-5.75, -2.46, 36.61], [-1.86, 0.64, 34.88], [-3.81, -3.5, 34.88], [-2.83, -1.43, 33.22], [-4.78, -5.56, 33.22], [-4.78, -0.4, 31.72], [-6.73, -4.53, 31.72], [-9.67, -0.39, 30.3], [-5.7, -2.5, 30.29], [-1.91, 0.66, 28.61], [-3.8, -3.56, 28.45], [-2.58, -1.52, 26.92], [-5.03, -5.58, 26.89], [-7.12, -4.31, 25.81]], "relaxed_positions_A": [[-7.78, -4.31, 6.65], [-5.85, -1.55, 6.64], [-5.84, -1.92, 8.49], [-5.85, -3.69, 8.5], [-7.79, -1.55, 8.52], [-7.78, -4.15, 10.51], [-5.85, -1.57, 10.49], [-5.84, -1.9, 12.42], [-5.84, -3.69, 12.42], [-7.79, -1.59, 12.42], [-7.79, -4.12, 14.37], [-5.84, -1.59, 14.37], [-5.84, -1.9, 16.32], [-5.84, -3.69, 16.32], [-7.79, -1.59, 16.32], [-7.79, -4.12, 18.27], [-5.84, -1.59, 18.27], [-5.89, -1.92, 20.19], [-5.87, -3.7, 20.18], [-7.8, -1.61, 20.13], [-7.73, -4.05, 22.16], [-6.0, -1.71, 22.14], [-6.0, -1.69, 23.97], [-6.09, -3.45, 24.43], [-7.87, -1.44, 24.15], [-7.78, -0.17, 6.65], [-5.85, 2.58, 6.64], [-5.84, 2.21, 8.49], [-5.85, 0.44, 8.5], [-7.79, 2.58, 8.52], [-7.78, -0.01, 10.51], [-5.85, 2.56, 10.49], [-5.84, 2.23, 12.42], [-5.84, 0.44, 12.42], [-7.79, 2.54, 12.42], [-7.79, 0.02, 14.37], [-5.84, 2.54, 14.37], [-5.84, 2.23, 16.32], [-5.84, 0.44, 16.32], [-7.79, 2.54, 16.32], [-7.79, 0.02, 18.27], [-5.84, 2.54, 18.27], [-5.84, 2.22, 20.18], [-5.81, 0.44, 20.22], [-7.76, 2.55, 20.19], [-7.99, 0.22, 22.35], [-5.78, 2.5, 22.18], [-5.74, 2.19, 24.0], [-5.73, 0.42, 23.86], [-7.56, 2.4, 24.49], [-3.89, -4.31, 6.65], [-1.95, -1.55, 6.64], [-1.94, -1.92, 8.49], [-1.95, -3.69, 8.5], [-3.9, -1.55, 8.52], [-3.89, -4.15, 10.51], [-1.95, -1.57, 10.49], [-1.95, -1.9, 12.42], [-1.95, -3.69, 12.42], [-3.9, -1.59, 12.42], [-3.9, -4.12, 14.37], [-1.95, -1.59, 14.37], [-1.95, -1.9, 16.32], [-1.95, -3.69, 16.32], [-3.9, -1.59, 16.32], [-3.9, -4.12, 18.27], [-1.95, -1.59, 18.27], [-1.95, -1.9, 20.22], [-1.95, -3.67, 20.21], [-3.9, -1.59, 20.26], [-3.89, -4.11, 22.31], [-1.82, -1.59, 22.15], [-2.24, -1.8, 24.06], [-2.0, -3.57, 24.06], [-4.01, -1.67, 23.86], [-3.89, -0.17, 6.65], [-5.85, -5.68, 6.64], [-5.84, -6.05, 8.49], [-1.95, 0.44, 8.5], [-7.79, -5.69, 8.52], [-3.89, -0.01, 10.51], [-5.85, -5.71, 10.49], [-5.84, -6.04, 12.42], [-1.95, 0.44, 12.42], [-7.79, -5.72, 12.42], [-3.9, 0.02, 14.37], [-5.84, -5.72, 14.37], [-5.84, -6.04, 16.32], [-1.95, 0.44, 16.32], [-7.79, -5.72, 16.32], [-3.9, 0.02, 18.27], [-5.84, -5.72, 18.27], [-5.83, -6.01, 20.21], [-1.93, 0.47, 20.22], [-7.79, -5.72, 20.2], [-3.93, 0.09, 22.06], [-5.92, -5.74, 22.23], [-5.75, -6.22, 24.1], [-1.91, 0.31, 24.07], [-7.71, -5.69, 24.44], [-7.78, 3.96, 6.65], [-9.74, -1.55, 6.64], [-9.73, -1.92, 8.49], [-9.74, -3.69, 8.5], [-3.9, -5.69, 8.52], [-7.78, 4.12, 10.51], [-9.74, -1.57, 10.49], [-9.74, -1.9, 12.42], [-9.74, -3.69, 12.42], [-3.9, -5.72, 12.42], [-3.9, -8.25, 14.37], [-9.74, -1.59, 14.37], [-9.74, -1.9, 16.32], [-9.74, -3.69, 16.32], [-3.9, -5.72, 16.32], [-3.9, -8.25, 18.27], [-9.74, -1.59, 18.27], [-9.72, -1.88, 20.22], [-9.74, -3.67, 20.27], [-3.91, -5.72, 20.26], [-11.66, -4.07, 22.16], [-9.67, -1.52, 22.14], [-9.73, -2.0, 24.04], [-9.66, -3.73, 23.84], [-3.85, -5.86, 23.93], [-10.62, -2.48, 49.37], [-3.7, 1.85, 49.39], [-7.82, 3.53, 49.39], [-7.71, -1.45, 47.56], [-5.76, 2.68, 47.59], [-8.68, -3.52, 45.9], [-6.73, 0.62, 45.9], [-10.63, -2.48, 44.41], [-8.68, 1.65, 44.41], [-3.81, 1.65, 42.97], [-7.71, 3.72, 42.97], [-7.71, -1.45, 41.24], [-5.76, 2.68, 41.24], [-8.68, -3.52, 39.58], [-6.73, 0.62, 39.58], [-10.63, -2.48, 38.08], [-8.68, 1.65, 38.08], [-3.81, 1.65, 36.63], [-7.71, 3.72, 36.63], [-7.71, -1.45, 34.9], [-5.76, 2.68, 34.9], [-8.68, -3.52, 33.25], [-6.73, 0.62, 33.25], [-10.63, -2.48, 31.75], [-8.68, 1.65, 31.75], [-3.86, 1.69, 30.32], [-7.72, 3.72, 30.3], [-7.68, -1.43, 28.66], [-5.75, 2.76, 28.52], [-9.16, -3.12, 26.91], [-6.03, 0.24, 27.04], [-8.03, 1.62, 26.2], [-4.78, -0.41, 49.37], [-9.54, -0.21, 49.39], [-5.87, -2.67, 49.39], [-1.86, 0.62, 47.56], [-3.81, -3.52, 47.59], [-2.84, -1.46, 45.9], [-4.78, -5.58, 45.9], [-4.79, -0.42, 44.41], [-6.73, -4.55, 44.41], [-9.66, -0.42, 42.97], [-5.76, -2.48, 42.97], [-1.87, 0.62, 41.24], [-3.81, -3.52, 41.24], [-2.84, -1.45, 39.58], [-4.79, -5.58, 39.58], [-4.79, -0.42, 38.08], [-6.73, -4.55, 38.08], [-9.66, -0.42, 36.63], [-5.76, -2.48, 36.63], [-1.87, 0.62, 34.9], [-3.81, -3.52, 34.9], [-2.84, -1.45, 33.25], [-4.79, -5.58, 33.25], [-4.79, -0.42, 31.75], [-6.73, -4.55, 31.75], [-9.68, -0.4, 30.3], [-5.7, -2.53, 30.29], [-1.9, 0.65, 28.62], [-3.8, -3.56, 28.45], [-2.6, -1.5, 26.9], [-5.01, -5.6, 26.86], [-7.12, -4.33, 25.84]], "largest_force_eV_per_A": 0.019}, "notes_on_the_results": {"warnings": ["InGaSb₂'s bare levels, and so the dipole, are those of its partly filled plane, and may be far from a real surface's. So may the line-up, where the crystals hardly bond.", "r²SCAN inverts InGaSb₂'s bands, at least with spin–orbit coupling, so its shifts are those of its p and s levels at Γ, which were told apart once beforehand. Its edges are less sure for that.", "In r²SCAN's narrower gaps the two crystals' bands overlap, so charge that passes between them may make the offsets too small.", "Alone, the slab of InGaSb₂ has rearranged, moving an atom of Ga by 1.4 Å. Its bare levels are that slab's, and the work is measured against it."]}, "run_times": ["structure search with the learned potential PET-MAD and D3 (189 atoms): 843 s on 16 vCPUs (AMD EPYC).", "r²SCAN+rVV10 potentials and edges of a bulk crystal in our DFT code, 2 runs (4 to 5 atoms): 4 s each on 16 vCPUs (AMD EPYC).", "HSE06 band edges of a bulk crystal in our DFT code, 2 runs (4 to 5 atoms): 6 to 10 s each on 16 vCPUs (AMD EPYC).", "r²SCAN+rVV10 relaxation of a slab in our DFT code, 7 runs (64 to 189 atoms): 65 to 737 s each on 16 vCPUs (AMD EPYC, Intel Xeon).", "r²SCAN+rVV10 single point of a slab in our DFT code, 7 runs (64 to 189 atoms): 45 to 518 s each on 16 vCPUs (AMD EPYC, Intel Xeon)."]}